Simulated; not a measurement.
{"series": "Single impacts of O at 5 eV on monoclinic HfO₂(-111), along the normal, aimed at a point 0.1 Å from the highest atom of the first element in the host's formula", "what_changes": "the surface's ending or coverage, and with it the atoms at the aim", "about": "These values are gathered from the members' own records, and the series may have further members that aren't given here. A pair of members is compared in the methods that have both. The methods disagree on it if two put it in opposite orders, each by more than any stated margin, and it's otherwise too close to tell if one is within that margin. Signs are counted likewise. A percentage is null where the mean size is within the margin. Agreement between methods doesn't show that they're right.", "quantities": [{"quantity": "the share of its energy that the projectile takes away, in %", "methods_and_checks": ["Each value is from one trajectory of a neutral atom into a slab at rest, by Born–Oppenheimer dynamics in VASP in the functional that is named. It hasn't been checked against measurements. The periodic cells are small, which can change what leaves and the damage. Such cells were tested against much larger ones with Ar, on a learned potential. Where either cell lost an atom off its top, both lost as many in about 70%. The counts of broken bonds differed by 28% of their mean. Bonds are judged by distance."], "members": [{"member": "bare monoclinic HfO₂(-111)", "note": "In r²SCAN: The O is reflected, and keeps 1.84 eV (36.7% of its energy). Nothing else leaves within 179 fs. No bond is left broken or new. Its own record lists a doubt.", "r²SCAN": 36.7, "PBEsol": 32.7, "RPBE": 31.0}, {"member": "fluorinated monoclinic HfO₂(-111), with 18.3 F per nm²", "note": "In r²SCAN: The O stays, and once relaxed lies 1.9 Å above the host's top, bonded to 1 Hf and 1 F (1.40 to 1.98 Å). Nothing leaves within 703 fs. Once relaxed, atoms of the slab that have moved by over 1 Å: 1 F (it began 1.8 Å above the host's top). The furthest move is 1.31 Å. Bonds between its remaining atoms that are broken: 2 Hf–F. New ones: none. Its own record lists a doubt.", "r²SCAN": 0.0}]}, {"quantity": "the projectile's greatest depth beneath the top layer of Hf atoms, in Å", "methods_and_checks": ["Each value is from one trajectory of a neutral atom into a slab at rest, by Born–Oppenheimer dynamics in VASP in the functional that is named. It hasn't been checked against measurements. That layer's height is the one above which the slab at rest has about one such atom per 30 Å²."], "members": [{"member": "bare monoclinic HfO₂(-111)", "note": "Its highest Hf, which is bonded to 6 O, lies 0.3 Å above that layer, and its highest atom of any kind 1.2 Å. Its own record lists a doubt.", "r²SCAN": -1.79, "PBEsol": -1.76, "RPBE": -1.83}, {"member": "fluorinated monoclinic HfO₂(-111), with 18.3 F per nm²", "note": "Its highest Hf, which is bonded to 3 O and 5 F, lies 0.3 Å above that layer, and its highest atom of any kind 2.1 Å. Its own record lists a doubt.", "r²SCAN": -1.44}]}, {"quantity": "the greatest kinetic energy of any of the slab's atoms, in eV", "methods_and_checks": ["Each value is from one trajectory of a neutral atom into a slab at rest, by Born–Oppenheimer dynamics in VASP in the functional that is named. It hasn't been checked against measurements."], "members": [{"member": "bare monoclinic HfO₂(-111)", "note": "Its own record lists a doubt.", "r²SCAN": 1.58, "PBEsol": 1.73, "RPBE": 1.49}, {"member": "fluorinated monoclinic HfO₂(-111), with 18.3 F per nm²", "note": "Its own record lists a doubt.", "r²SCAN": 2.3}]}, {"quantity": "the potential energy at the step with the greatest force on the projectile, in eV", "methods_and_checks": ["Single points in VASP on structures from one r²SCAN trajectory for each member, counted from the slab at rest and the projectile far away. All the methods share those structures, and what an impact leaves is partly chance, so their agreement doesn't make a jump between members a trend. No such energy has been checked against a measurement."], "members": [{"member": "bare monoclinic HfO₂(-111)", "note": "Its own record lists a doubt.", "r²SCAN": 3.96, "r²SCAN+rVV10": 3.87, "PBEsol": 3.09, "RPBE": 4.19}, {"member": "fluorinated monoclinic HfO₂(-111), with 18.3 F per nm²", "note": "Its own record lists a doubt.", "r²SCAN": 3.55, "r²SCAN+rVV10": 3.46, "PBEsol": 2.51, "RPBE": 3.49}], "agreement": {"margin": 0.2, "all methods": {"on_each_member's_sign": {"agree": 2, "disagree": 0}, "on_each_pair's_order": {"agree": 1, "disagree": 0}}, "r²SCAN+rVV10 against r²SCAN": {"on_each_member's_sign": {"agree": 2, "disagree": 0}, "on_each_pair's_order": {"agree": 1, "disagree": 0}, "mean_difference": -0.09, "mean_absolute_difference_as_percent_of_the_mean_size": 2.4, "mean_absolute_difference_in_changes_between_members_as_percent_of_their_mean_size": 0.0}, "PBEsol against r²SCAN": {"on_each_member's_sign": {"agree": 2, "disagree": 0}, "on_each_pair's_order": {"agree": 1, "disagree": 0}, "mean_difference": -0.955, "mean_absolute_difference_as_percent_of_the_mean_size": 25.4, "mean_absolute_difference_in_changes_between_members_as_percent_of_their_mean_size": 41.5}, "RPBE against r²SCAN": {"on_each_member's_sign": {"agree": 2, "disagree": 0}, "on_each_pair's_order": {"agree": 1, "disagree": 0}, "mean_difference": 0.085, "mean_absolute_difference_as_percent_of_the_mean_size": 3.9, "mean_absolute_difference_in_changes_between_members_as_percent_of_their_mean_size": 70.7}}}]}